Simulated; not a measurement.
{"material": "Pnnm CrB₄(100) on P2₁/c SrBiO₃(011)", "family": "metals on semiconductors and insulators", "design": {"substrate": "SrBiO3", "film": "CrB4", "fit": 1}, "method": "One abrupt interface between two stoichiometric slabs in vacuum, at 0 K, with the film strained to the substrate. Indices are on the axes of each space group's standard setting. Each crystal was relaxed beforehand in r²SCAN+rVV10 in VASP. The learned potential PET-MAD ranked its faces and endings, and with D3 chose the arrangement, and but for magnetic metals and some other magnets set the film's thinning and inner displacements and each slab's far face, which DFT holds as they are. r²SCAN+rVV10 in our DFT code (PAW, 480 eV, dipole correction) relaxed up to 6 Å on each side of the interface, and the same atoms of each slab alone, for up to three pairs of endings. The values are those of the pair with the highest work of separation less the cost of its two cuts, which is the potential's less what the bare slabs gain in DFT. Band edges are those of the unstrained bulk crystals in HSE06, plus any spin–orbit shift from r²SCAN in VASP, lined up by the atoms' potentials in each slab's middle, and followed to the interface along any field there.", "check_against_measurements": {"summary": "The barriers were compared with published measurements on 249 pairs, whatever face was measured and with a pair's two barriers related by its measured gap, and were 0.45 eV off for electrons and 0.53 for holes (root mean square), with the largest misses on wide gaps. Their differences between two substrates under one metal beat predicting none, though for electrons only narrowly without the gaps of over 5 eV, but those between two metals on one substrate didn't: they were 0.44 eV off against 0.38, though 70% of those measured at 0.2 eV or more had the right sign. The works were compared with those of 62 pairs, mostly from liquid drops on ceramics or glass and then raised by 28% (the median by which the solid metals' calculated surface energies exceed their liquids' measured surface tensions), and were 0.76 J/m² too high on average, most of all on nitrides, SiC and diamond, and their differences were worse than predicting none (1.04 against 0.54 J/m²). The dipole is unchecked. Where two metals' barriers were calculated to differ by 0.65 eV or more, the measured difference was typically a third of that, so a ranking of metals is the calculation's, and may not hold in real contacts. The 25 electron barriers that were calculated at 0.6 eV or less, with 1.5 eV or more for holes, were 0.5 eV too low on average. About a fifth of the library was added after this comparison: most of its magnets, ordered alloys and semimetals, every crystal of over 24 atoms, and those with Pr, Nd or a noble gas. Eleven electron barriers with those metals, seven of them Cr's, were then 0.77 eV off, or 0.43 without Cr on BN, which was 2.2 eV too low. Three more were stopped unfinished.", "properties": {"electron barrier": {"bar": "missed, with an error in a change of substrate of 0.63 eV, against a bar of 0.40 and 1.31 for predicting no change", "least_change_taken_as_resolved": "0.65 eV"}, "hole barrier": {"bar": "missed, with an error in a change of substrate of 0.80 eV, against a bar of 0.40 and 1.71 for predicting no change", "least_change_taken_as_resolved": "0.8 eV"}}, "failed": {"a barrier's change between two metals on one substrate": "an error of 0.44 eV, against a bar of 0.40 and 0.38 for predicting no change", "work of separation": "an error in a change of 1.04 J/m², against a bar of 0.45 and 0.54 for predicting no change"}}, "known_limit": "Against measurements of liquid metals on crystals with a gap, this method's works of separation did worse than predicting no change. They are those of ideal, clean faces, and can be many times the measured ones, above all on diamond, SiC and nitrides.", "warnings": ["Spin–orbit coupling may close or invert SrBiO₃'s gap, which these edges don't allow for, so they may be out by a few tenths of an eV.", "Nothing tests how far the two crystals would react in time, or whether this interface could be grown. Other faces, endings or oxygen contents can give very different values."], "caution": "Some of these results are doubtful; see the notes after them.", "substrate": {"formula": "SrBiO3", "space_group": "P2_1/c", "lattice_lengths_A": [5.937, 6.121, 10.35], "face": "(011)", "cells_in_the_ending": 1, "outer_planes_before_relaxing": "Bi, SrO at 0.9 Å, O₃ at 1.2 Å, SrO₂ at 1.6 Å (the cut goes through a plane of Bi₂, and leaves it partly filled, with Bi)", "on_the_relaxed_bare_face": "each element's outermost atom lies at a depth of 0.0 Å for Bi, 0.6 Å for O and 0.9 Å for Sr", "hse06_gap_eV": 1.09, "r2scan_rvv10_gap_without_spin_orbit_coupling_eV": 0.68, "spin_orbit_coupling_included": true, "bare_ionisation_energy_eV": 4.19, "bare_electron_affinity_eV": 3.1}, "film": {"formula": "CrB4", "space_group": "Pnnm", "lattice_lengths_A": [4.706, 5.452, 2.845], "face": "(100)", "cells_in_the_ending": 1, "outer_planes_before_relaxing": "Cr, B₂ at 0.9 Å, B₂ at 1.4 Å, Cr at 2.4 Å", "on_the_relaxed_bare_face": "each element's outermost atom lies at a depth of 0.0 Å for Cr and 0.8 Å for B", "note": "The lattice lengths are the unstrained crystal's, and the bare levels the strained film's.", "bare_work_function_eV": 3.64}, "fit": "4 cells of CrB₄(100) on 1 of SrBiO₃(011), with [001] along [100], in 62.1 Å² and 200 atoms; the film is strained by +4.3% and −4.1% in the plane and +0.2% along its normal", "values": {"electron_barrier_eV": 0.03, "hole_barrier_eV": 1.06, "work_of_separation_J_per_m2": 3.65, "shortest_distance_across_A": 1.68, "interface_dipole_eV": 0.51}, "standard_errors": {"electron_barrier_eV": 0.2, "hole_barrier_eV": 0.2, "interface_dipole_eV": 0.2}, "definitions": {"electron_barrier_eV": "The substrate's conduction edge less the Fermi level.", "hole_barrier_eV": "The Fermi level less the substrate's valence edge.", "work_of_separation_J_per_m2": "The energy to part the interface into two relaxed slabs, with the film still strained.", "shortest_distance_across_A": "The shortest distance between an atom of the substrate and one of the film.", "interface_dipole_eV": "How far joining raises the film's levels against the substrate's, from where a common vacuum level puts them.", "standard_errors": "Rough allowances for tied endings, a field in a slab, charge in r²SCAN's bands or a semimetal's gap on the k-mesh. They aren't statistical, and leave out the method's own error."}, "search": ["the learned potential PET-MAD, with D3's dispersion, relaxed 48 placings of 3 pairs of endings, and has a work of separation of 3.66 J/m² for this one", "SrBiO₃ ends, before relaxing and in one cell of its face, in Bi, SrO at 0.9 Å, O₃ at 1.2 Å, SrO₂ at 1.6 Å (the cut goes through a plane of Bi₂, and leaves it partly filled, with Bi)", "CrB₄ ends, before relaxing and in one cell of its face, in Cr, B₂ at 0.9 Å, B₂ at 1.4 Å, Cr at 2.4 Å"], "other_endings": ["in the same DFT with CrB₄ ending in B, B at 0.5 Å, Cr at 1.3 Å, B₂ at 2.2 Å (the cut goes through a plane of B₃, and leaves it partly filled, with B), which ranks 1.34 J/m² behind: electron barrier 0.18 eV, hole barrier 0.91 eV, dipole +1.37 eV and work of separation 2.22 J/m², with a bare work function of 4.66 eV for CrB₄ and B–O nearest across (its joined cell's furthest atom, of O, moved 2.26 Å; less sure, for a rearranged joined cell and the start of a reaction or of mixing)"], "bonding": "shortest distance across 1.68 Å (Cr–O, the film's atom first); contacts within 1.17 times their covalent radii and 0.7 Å of both atoms' shortest: Cr–O 9.7 per nm² at 1.68–1.94 Å", "structure": {"cell_A": [[5.937, 0.0, 0.0], [-0.0, 10.457, 0.0], [0.0, 0.0, 50.4]], "symbols": "Bi O Sr O O O Sr O O Bi Bi O O Sr O O O Sr O Bi Bi O Sr O O O Sr O O Bi Bi O O Sr O O O Sr O Bi Bi O Sr O O O Sr O O Bi Bi O O Sr O O O Sr O Bi Bi O Sr O O O Sr O O Bi Bi O O Sr O O O Sr O Bi Bi O Sr O O O Sr O O Bi Bi O O Sr O O O Sr O Bi B B B B Cr B B B B Cr B B B B Cr B B B B Cr B B B B Cr B B B B Cr B B B B Cr B B B B Cr B B B B Cr B B B B Cr B B B B Cr B B B B Cr B B B B Cr B B B B Cr B B B B Cr B B B B Cr B B B B Cr B B B B Cr B B B B Cr B B B B Cr", "substrate_atoms": 100, "positions_from_the_learned_potential_A": [[2.87, 5.61, 6.84], [4.18, 4.19, 7.55], [3.03, 1.82, 7.88], [3.54, 7.27, 7.85], [1.29, 9.56, 8.08], [4.26, 10.22, 8.08], [5.91, 7.58, 8.33], [0.68, 2.35, 8.07], [1.33, 5.38, 8.23], [2.96, 9.07, 9.11], [5.84, 3.9, 9.1], [4.31, 2.64, 9.85], [5.21, 5.64, 10.04], [5.9, 0.49, 9.83], [1.85, 7.75, 10.35], [4.66, 8.67, 10.36], [2.43, 0.22, 10.46], [2.8, 5.45, 10.61], [1.18, 3.47, 10.74], [3.0, 2.06, 11.6], [5.91, 7.31, 11.66], [4.83, 0.92, 12.37], [3.05, 9.22, 12.59], [3.58, 4.03, 12.69], [1.25, 5.85, 12.87], [4.08, 6.94, 12.94], [0.08, 3.62, 13.09], [0.62, 8.96, 13.1], [1.72, 1.33, 13.38], [2.97, 5.52, 14.08], [0.0, 0.29, 14.08], [4.22, 9.71, 14.77], [5.32, 2.08, 15.05], [5.86, 7.41, 15.06], [1.86, 4.09, 15.21], [4.69, 5.19, 15.28], [2.35, 7.01, 15.46], [2.89, 1.82, 15.56], [1.11, 10.12, 15.79], [2.97, 8.96, 16.56], [0.0, 3.73, 16.56], [4.83, 7.8, 17.33], [3.05, 5.63, 17.55], [3.58, 0.45, 17.65], [1.25, 2.27, 17.83], [4.08, 3.36, 17.9], [0.08, 0.04, 18.05], [0.62, 5.38, 18.06], [1.72, 8.2, 18.35], [2.97, 1.94, 19.04], [-0.0, 7.16, 19.04], [4.22, 6.13, 19.73], [5.32, 8.95, 20.01], [5.86, 3.83, 20.02], [1.86, 0.51, 20.18], [4.69, 1.61, 20.24], [2.35, 3.42, 20.43], [2.89, 8.7, 20.53], [1.11, 6.53, 20.75], [2.97, 5.37, 21.52], [0.0, 0.15, 21.52], [4.83, 4.21, 22.29], [3.05, 2.05, 22.51], [3.58, 7.32, 22.61], [1.25, 9.14, 22.8], [4.08, 10.24, 22.86], [0.08, 6.92, 23.02], [0.62, 1.8, 23.03], [1.72, 4.62, 23.31], [2.97, 8.81, 24.0], [-0.0, 3.58, 24.0], [4.22, 2.54, 24.69], [5.32, 5.37, 24.98], [5.86, 0.25, 24.99], [1.86, 7.39, 25.14], [4.69, 8.48, 25.21], [2.35, 10.3, 25.39], [2.89, 5.11, 25.49], [1.11, 2.95, 25.71], [2.98, 1.8, 26.39], [0.05, 7.03, 26.69], [4.81, 0.51, 27.24], [3.05, 8.9, 27.32], [3.66, 3.76, 27.74], [1.35, 5.48, 27.58], [4.32, 6.97, 28.28], [0.12, 3.35, 27.91], [0.91, 8.37, 28.32], [1.79, 0.73, 28.26], [2.9, 5.3, 29.05], [0.01, 10.38, 28.94], [3.24, 10.3, 31.64], [5.39, 1.95, 29.85], [5.74, 7.41, 30.41], [1.67, 3.58, 29.95], [4.68, 5.26, 31.13], [1.65, 6.1, 31.28], [3.09, 1.69, 30.03], [0.29, 10.0, 31.66], [0.33, 3.02, 31.53], [0.27, 9.63, 43.56], [0.26, 6.28, 43.29], [4.72, 8.75, 43.51], [4.72, 7.15, 43.07], [4.72, 10.44, 42.37], [4.72, 8.49, 41.54], [4.72, 6.85, 41.16], [0.27, 9.45, 41.05], [0.27, 5.9, 40.67], [0.27, 7.81, 39.94], [0.27, 9.73, 39.17], [0.27, 6.16, 38.82], [4.72, 8.78, 38.69], [4.72, 7.12, 38.34], [4.72, 10.42, 37.58], [4.72, 8.51, 36.86], [4.72, 6.84, 36.49], [0.27, 9.47, 36.36], [0.27, 5.9, 36.03], [0.21, 7.81, 35.28], [0.26, 9.72, 34.49], [0.26, 6.19, 34.01], [4.72, 8.8, 33.96], [4.72, 7.1, 33.73], [4.73, 10.37, 32.79], [0.27, 4.41, 43.56], [0.26, 1.05, 43.29], [4.72, 3.52, 43.51], [4.72, 1.92, 43.07], [4.72, 5.21, 42.37], [4.72, 3.26, 41.54], [4.72, 1.62, 41.16], [0.27, 4.22, 41.05], [0.27, 0.67, 40.67], [0.27, 2.58, 39.94], [0.27, 4.5, 39.17], [0.27, 0.93, 38.82], [4.72, 3.55, 38.69], [4.72, 1.89, 38.34], [4.72, 5.2, 37.58], [4.72, 3.28, 36.79], [4.72, 1.62, 36.44], [0.27, 4.25, 36.3], [0.27, 0.65, 35.99], [0.32, 2.57, 35.21], [0.27, 4.49, 34.39], [0.27, 0.91, 34.04], [4.72, 3.54, 33.92], [4.71, 1.82, 33.77], [4.73, 5.25, 32.81], [3.23, 9.63, 43.56], [3.23, 6.28, 43.29], [1.75, 8.75, 43.51], [1.75, 7.15, 43.07], [1.75, 10.44, 42.37], [1.75, 8.49, 41.54], [1.75, 6.85, 41.16], [3.23, 9.45, 41.05], [3.24, 5.9, 40.67], [3.24, 7.81, 39.94], [3.24, 9.73, 39.17], [3.24, 6.16, 38.82], [1.76, 8.78, 38.69], [1.75, 7.12, 38.34], [1.75, 10.42, 37.58], [1.75, 8.5, 36.84], [1.75, 6.85, 36.46], [3.24, 9.47, 36.36], [3.24, 5.91, 36.04], [3.29, 7.82, 35.27], [3.24, 9.73, 34.46], [3.25, 6.18, 34.02], [1.75, 8.81, 34.02], [1.75, 7.12, 33.9], [1.74, 10.34, 32.79], [3.23, 4.41, 43.56], [3.23, 1.05, 43.29], [1.75, 3.52, 43.51], [1.75, 1.92, 43.07], [1.75, 5.21, 42.37], [1.75, 3.26, 41.54], [1.75, 1.62, 41.16], [3.23, 4.22, 41.05], [3.24, 0.67, 40.67], [3.24, 2.58, 39.94], [3.24, 4.5, 39.17], [3.24, 0.93, 38.82], [1.76, 3.55, 38.69], [1.75, 1.89, 38.34], [1.75, 5.2, 37.58], [1.75, 3.28, 36.82], [1.75, 1.62, 36.47], [3.24, 4.25, 36.3], [3.23, 0.66, 35.98], [3.18, 2.58, 35.21], [3.24, 4.47, 34.33], [3.23, 0.92, 34.06], [1.76, 3.57, 33.86], [1.75, 1.82, 33.69], [1.73, 5.43, 32.79]], "relaxed_positions_A": [[2.87, 5.61, 6.84], [4.18, 4.19, 7.55], [3.03, 1.82, 7.88], [3.54, 7.27, 7.85], [1.29, 9.56, 8.08], [4.26, 10.22, 8.08], [5.91, 7.58, 8.33], [0.68, 2.35, 8.07], [1.33, 5.38, 8.23], [2.96, 9.07, 9.11], [5.84, 3.9, 9.1], [4.31, 2.64, 9.85], [5.21, 5.64, 10.04], [5.9, 0.49, 9.83], [1.85, 7.75, 10.35], [4.66, 8.67, 10.36], [2.43, 0.22, 10.46], [2.8, 5.45, 10.61], [1.18, 3.47, 10.74], [3.0, 2.06, 11.6], [5.91, 7.31, 11.66], [4.83, 0.92, 12.37], [3.05, 9.22, 12.59], [3.58, 4.03, 12.69], [1.25, 5.85, 12.87], [4.08, 6.94, 12.94], [0.08, 3.62, 13.09], [0.62, 8.96, 13.1], [1.72, 1.33, 13.38], [2.97, 5.52, 14.08], [0.0, 0.29, 14.08], [4.22, 9.71, 14.77], [5.32, 2.08, 15.05], [5.86, 7.41, 15.06], [1.86, 4.09, 15.21], [4.69, 5.19, 15.28], [2.35, 7.01, 15.46], [2.89, 1.82, 15.56], [1.11, 10.12, 15.79], [2.97, 8.96, 16.56], [0.0, 3.73, 16.56], [4.83, 7.8, 17.33], [3.05, 5.63, 17.55], [3.58, 0.45, 17.65], [1.25, 2.27, 17.83], [4.08, 3.36, 17.9], [0.08, 0.04, 18.05], [0.62, 5.38, 18.06], [1.72, 8.2, 18.35], [2.97, 1.94, 19.04], [0.0, 7.16, 19.04], [4.22, 6.13, 19.73], [5.32, 8.95, 20.01], [5.86, 3.83, 20.02], [1.86, 0.51, 20.18], [4.69, 1.61, 20.24], [2.35, 3.42, 20.43], [2.89, 8.7, 20.53], [1.11, 6.53, 20.75], [2.97, 5.37, 21.52], [0.0, 0.15, 21.52], [4.83, 4.21, 22.29], [3.05, 2.05, 22.51], [3.58, 7.32, 22.61], [1.25, 9.14, 22.8], [4.08, 10.24, 22.86], [0.08, 6.92, 23.02], [0.62, 1.8, 23.03], [1.72, 4.62, 23.31], [2.97, 8.81, 24.0], [0.0, 3.58, 24.0], [4.22, 2.54, 24.69], [5.32, 5.37, 24.98], [5.86, 0.25, 24.99], [1.86, 7.39, 25.14], [4.69, 8.48, 25.21], [2.35, 10.3, 25.39], [2.89, 5.11, 25.49], [1.11, 2.95, 25.71], [3.0, 1.8, 26.41], [0.04, 7.03, 26.72], [4.79, 0.55, 27.23], [3.04, 8.89, 27.33], [3.65, 3.73, 27.71], [1.36, 5.5, 27.61], [4.31, 6.97, 28.29], [0.12, 3.37, 27.88], [0.91, 8.37, 28.3], [1.78, 0.71, 28.24], [2.92, 5.27, 29.08], [-0.0, 10.38, 28.93], [3.26, 10.2, 31.5], [5.39, 1.96, 29.81], [5.76, 7.42, 30.41], [1.66, 3.53, 29.9], [4.75, 5.16, 31.02], [1.66, 6.03, 31.17], [3.1, 1.67, 30.0], [0.29, 9.93, 31.56], [0.36, 3.0, 31.5], [0.26, 9.66, 43.45], [0.26, 6.3, 43.18], [4.72, 8.78, 43.4], [4.71, 7.18, 42.96], [4.72, 10.46, 42.26], [4.72, 8.51, 41.43], [4.72, 6.88, 41.05], [0.26, 9.48, 40.94], [0.27, 5.92, 40.56], [0.26, 7.83, 39.83], [0.27, 9.76, 39.07], [0.27, 6.19, 38.71], [4.72, 8.8, 38.59], [4.72, 7.14, 38.23], [4.72, 10.45, 37.47], [4.72, 8.52, 36.74], [4.72, 6.88, 36.37], [0.27, 9.5, 36.24], [0.26, 5.92, 35.91], [0.27, 7.85, 35.15], [0.26, 9.75, 34.39], [0.25, 6.2, 33.97], [4.72, 8.8, 33.89], [4.71, 7.09, 33.68], [4.71, 10.36, 32.7], [0.26, 4.43, 43.45], [0.26, 1.08, 43.18], [4.72, 3.55, 43.4], [4.71, 1.95, 42.96], [4.72, 5.23, 42.26], [4.72, 3.28, 41.43], [4.72, 1.65, 41.05], [0.26, 4.25, 40.94], [0.27, 0.69, 40.56], [0.26, 2.6, 39.83], [0.27, 4.53, 39.07], [0.27, 0.96, 38.71], [4.72, 3.58, 38.59], [4.72, 1.92, 38.23], [4.72, 5.22, 37.47], [4.71, 3.3, 36.7], [4.71, 1.65, 36.35], [0.27, 4.26, 36.2], [0.27, 0.68, 35.87], [0.27, 2.6, 35.07], [0.27, 4.53, 34.34], [0.27, 0.91, 33.94], [4.72, 3.58, 33.86], [4.73, 1.83, 33.67], [4.79, 5.27, 32.73], [3.23, 9.66, 43.45], [3.23, 6.3, 43.18], [1.75, 8.78, 43.4], [1.75, 7.18, 42.96], [1.75, 10.46, 42.26], [1.75, 8.51, 41.43], [1.75, 6.88, 41.05], [3.23, 9.48, 40.94], [3.23, 5.92, 40.56], [3.23, 7.83, 39.83], [3.23, 9.76, 39.07], [3.24, 6.19, 38.71], [1.75, 8.8, 38.59], [1.75, 7.14, 38.23], [1.75, 10.45, 37.47], [1.75, 8.52, 36.74], [1.75, 6.88, 36.37], [3.24, 9.5, 36.23], [3.24, 5.93, 35.9], [3.23, 7.84, 35.14], [3.24, 9.76, 34.36], [3.24, 6.17, 33.97], [1.76, 8.83, 33.95], [1.75, 7.09, 33.82], [1.75, 10.34, 32.71], [3.23, 4.43, 43.45], [3.23, 1.08, 43.18], [1.75, 3.55, 43.4], [1.75, 1.95, 42.96], [1.75, 5.23, 42.26], [1.75, 3.28, 41.43], [1.75, 1.65, 41.05], [3.23, 4.25, 40.94], [3.23, 0.69, 40.56], [3.23, 2.6, 39.83], [3.23, 4.53, 39.07], [3.24, 0.96, 38.71], [1.75, 3.58, 38.59], [1.75, 1.92, 38.23], [1.75, 5.22, 37.47], [1.76, 3.3, 36.7], [1.76, 1.65, 36.35], [3.23, 4.27, 36.18], [3.24, 0.68, 35.86], [3.23, 2.6, 35.1], [3.23, 4.49, 34.18], [3.23, 0.96, 33.91], [1.75, 3.6, 33.8], [1.75, 1.83, 33.64], [1.68, 5.4, 32.73]], "largest_force_eV_per_A": 0.057}, "notes_on_the_results": {"warnings": ["SrBiO₃'s bare levels, and so the dipole, are those of its partly filled plane, and may be far from a real surface's. So may the line-up, where the crystals hardly bond.", "The Fermi level has reached r²SCAN's own conduction band, whose carriers hold it back, so the barriers are less sure. The edges are read just behind the relaxed atoms.", "The joined cell has rearranged, moving an atom of O in SrBiO₃ by 2.2 Å, and another search could end elsewhere.", "The crystals have begun to react or mix, and the values include that. These atoms have lost at least half of their shortest bonds to their own crystal, and are bonded to the other: 1 O of SrBiO₃ (from Bi to Cr)."]}, "run_times": ["structure search with the learned potential PET-MAD and D3 (200 atoms): 610 s on 16 vCPUs (Intel Xeon).", "r²SCAN+rVV10 potentials and edges of a bulk crystal in our DFT code (20 atoms): 9 s on 16 vCPUs (AMD EPYC).", "HSE06 band edges of a bulk crystal in our DFT code (20 atoms): 9 s on 60 vCPUs (AMD EPYC).", "r²SCAN+rVV10 relaxation of a slab in our DFT code, 5 runs (100 to 200 atoms): 88 to 2,476 s each on 16 vCPUs (AMD EPYC, Intel Xeon).", "r²SCAN+rVV10 single point of a slab in our DFT code, 2 runs (200 atoms): 276 to 335 s each on 60 vCPUs (Intel Xeon).", "r²SCAN+rVV10 single point of a slab in our DFT code, 3 runs (100 atoms): 71 to 190 s each on 16 vCPUs (AMD EPYC, Intel Xeon)."]}